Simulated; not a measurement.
{"material": "Pm-3m BaSnO₃(100) on P6₃/mmc InSe(0001)", "family": "junctions of semiconductors and insulators", "design": {"substrate": "InSe", "film": "BaSnO3", "fit": 1}, "method": "One abrupt interface between two stoichiometric slabs in vacuum, at 0 K, with the film strained to the substrate. Indices are on the axes of each space group's standard setting. Each crystal was relaxed beforehand in r²SCAN+rVV10 in VASP. The learned potential PET-MAD ranked its faces and endings, and with D3 chose the arrangement, and but for magnetic metals and some other magnets set the film's thinning and inner displacements and each slab's far face, which DFT holds as they are. r²SCAN+rVV10 in our DFT code (PAW, 480 eV, dipole correction) relaxed up to 6 Å on each side of the interface, and the same atoms of each slab alone, for up to three pairs of endings. The values are those of the pair with the highest work of separation less the cost of its two cuts, which is the potential's less what the bare slabs gain in DFT. Band edges are those of the unstrained bulk crystals in HSE06, plus any spin–orbit shift from r²SCAN in VASP, lined up by the atoms' potentials in each slab's middle, and followed to the interface along any field there.", "check_against_measurements": {"summary": "The valence offsets were compared with published measurements on 103 pairs, whatever face was measured, and the conduction offsets on 40, many of them derived from measured gaps. They were 0.91 and 0.93 eV off (root mean square). Half of the valence offsets were within 0.38 eV, but 19 missed by over 1 eV, and the worst by 3.9 eV. Sorted afterwards, those with a face that is said to be made neutral by a partly filled plane, or with a warning of a field, did no better than predicting no change, and those with a gap of over 6 eV were about 1.2 eV off. The work and the dipole are unchecked. About a fifth of the library was added after this comparison: most of its magnets, ordered alloys and semimetals, every crystal of over 24 atoms, and those with Pr, Nd or a noble gas.", "properties": {"valence offset": {"bar": "missed, with a mean error in a change of 0.92 eV, against a bar of 0.35 and 1.76 for predicting no change", "least_change_taken_as_resolved": "0.95 eV"}, "conduction offset": {"bar": "missed, with a mean error in a change of 0.70 eV, against a bar of 0.35 and 1.42 for predicting no change", "least_change_taken_as_resolved": "0.95 eV"}}}, "warnings": ["Nothing tests how far the two crystals would react in time, or whether this interface could be grown. Other faces, endings or oxygen contents can give very different values."], "substrate": {"formula": "InSe", "space_group": "P6_3/mmc", "lattice_lengths_A": [4.026, 4.026, 16.911], "face": "(0001)", "cells_in_the_ending": 1, "outer_planes_before_relaxing": "Se, In at 1.3 Å", "on_the_relaxed_bare_face": "each element's outermost atom lies at a depth of 0.0 Å for Se and 1.3 Å for In", "hse06_gap_eV": 1.12, "r2scan_rvv10_gap_without_spin_orbit_coupling_eV": 0.81, "spin_orbit_coupling_included": true, "bare_ionisation_energy_eV": 5.69, "bare_electron_affinity_eV": 4.57}, "film": {"formula": "BaSnO3", "space_group": "Pm-3m", "lattice_lengths_A": [4.123, 4.123, 4.123], "face": "(100)", "cells_in_the_ending": 1, "outer_planes_before_relaxing": "SnO₂, BaO at 2.1 Å", "on_the_relaxed_bare_face": "each element's outermost atom lies at a depth of 0.0 Å for O, 0.1 Å for Sn and 2.1 Å for Ba", "note": "The lattice lengths are the unstrained crystal's, and the bare levels the strained film's.", "hse06_gap_eV": 2.58, "r2scan_rvv10_gap_without_spin_orbit_coupling_eV": 1.63, "spin_orbit_coupling_included": true, "bare_ionisation_energy_eV": 6.94, "bare_electron_affinity_eV": 4.36}, "fit": "5 cells of BaSnO₃(100) on 6 of InSe(0001), with [010] along [11-20], in 84.2 Å² and 197 atoms; the film is strained by +1.5% and −2.4% in the plane and +0.5% along its normal", "values": {"valence_offset_eV": -0.86, "conduction_offset_eV": 0.6, "work_of_separation_J_per_m2": 0.36, "shortest_distance_across_A": 3.09, "interface_dipole_eV": 0.39, "alignment": "straddling (type I), with the lower conduction edge in InSe and the higher valence edge in InSe"}, "standard_errors": {"work_of_separation_J_per_m2": 0.03, "valence_offset_eV": 0.54, "conduction_offset_eV": 0.54, "interface_dipole_eV": 0.47, "shortest_distance_across_A": 0.07}, "definitions": {"valence_offset_eV": "The film's valence edge less the substrate's.", "conduction_offset_eV": "The film's conduction edge less the substrate's.", "work_of_separation_J_per_m2": "The energy to part the interface into two relaxed slabs, with the film still strained.", "shortest_distance_across_A": "The shortest distance between an atom of the substrate and one of the film.", "interface_dipole_eV": "How far joining raises the film's levels against the substrate's, from where a common vacuum level puts them.", "standard_errors": "Rough allowances for tied endings, a field in a slab, charge in r²SCAN's bands or a semimetal's gap on the k-mesh. They aren't statistical, and leave out the method's own error."}, "search": ["the learned potential PET-MAD, with D3's dispersion, relaxed 32 placings of 2 pairs of endings, and has a work of separation of 0.35 J/m² for this one", "InSe ends, before relaxing and in one cell of its face, in Se, In at 1.3 Å", "BaSnO₃ ends, before relaxing and in one cell of its face, in SnO₂, BaO at 2.1 Å"], "other_endings": ["in the same DFT with BaSnO₃ ending in BaO, SnO₂ at 2.1 Å, which ranks 0.05 J/m² behind: valence offset +0.22 eV, conduction offset +1.69 eV, dipole −0.56 eV and work of separation 0.30 J/m², with a bare ionisation energy of 4.91 eV for BaSnO₃ and O–Se nearest across (its joined cell's furthest atom, of Ba, moved 0.17 Å; less sure, for charge in r²SCAN's own bands)", "another pair of endings ties with the first, in this ranking or in the potential's alone, so its values could have come first"], "bonding": "shortest distance across 3.09 Å (Sn–Se, the film's atom first); contacts within 1.17 times their covalent radii and 0.7 Å of both atoms' shortest: none", "structure": {"cell_A": [[4.026, 0.0, 0.0], [0.0, 20.918, 0.0], [0.0, 0.0, 57.6]], "symbols": "Se In In Se Se In In Se Se In In Se Se In In Se Se In In Se Se In In Se Se In In Se Se In In Se Se In In Se Se In In Se Se In In Se Se In In Se Se In In Se Se In In Se Se In In Se Se In In Se Se In In Se Se In In Se Ba O Sn O O Ba O Sn O O Ba O Sn O O Ba O Sn O O Ba O Sn O O Ba O Sn O O Ba O Sn O O Ba O Sn O O Ba O Sn O O Ba O Sn O O Ba O Sn O O Ba O Sn O O Ba O Sn O O Ba O Sn O O Ba O Sn O O Ba O Sn O O Ba O Sn O O Ba O Sn O O Ba O Sn O O Ba O Sn O O Ba O Sn O O Ba O Sn O O Ba O Sn O O Ba O Sn O O Ba O Sn O O", "substrate_atoms": 72, "positions_from_the_learned_potential_A": [[0.01, 2.33, 6.86], [2.02, 1.17, 8.12], [2.01, 1.16, 10.92], [0.0, 2.32, 12.19], [2.01, 1.16, 15.32], [0.0, 2.32, 16.59], [0.0, 2.32, 19.38], [2.01, 1.16, 20.65], [0.0, 2.32, 23.77], [2.01, 1.16, 25.04], [2.0, 1.09, 27.83], [4.02, 2.27, 29.07], [2.02, 5.82, 6.86], [0.01, 4.66, 8.12], [0.0, 4.65, 10.92], [2.01, 5.81, 12.19], [0.0, 4.65, 15.32], [2.01, 5.81, 16.59], [2.01, 5.81, 19.38], [0.0, 4.65, 20.65], [2.01, 5.81, 23.77], [0.0, 4.64, 25.04], [4.02, 4.63, 27.84], [2.01, 5.8, 29.09], [0.01, 9.3, 6.86], [2.02, 8.14, 8.12], [2.01, 8.13, 10.92], [0.0, 9.3, 12.19], [2.01, 8.13, 15.32], [0.0, 9.3, 16.59], [0.0, 9.3, 19.38], [2.01, 8.13, 20.65], [0.0, 9.3, 23.77], [2.01, 8.14, 25.05], [2.0, 8.14, 27.87], [4.01, 9.34, 29.09], [2.02, 12.79, 6.86], [0.01, 11.63, 8.12], [0.0, 11.62, 10.92], [2.01, 12.78, 12.19], [0.0, 11.62, 15.32], [2.01, 12.78, 16.59], [2.01, 12.78, 19.38], [0.0, 11.62, 20.65], [2.01, 12.78, 23.77], [4.03, 11.63, 25.04], [4.02, 11.67, 27.82], [2.0, 12.79, 29.1], [0.01, 16.28, 6.86], [2.02, 15.11, 8.12], [2.01, 15.11, 10.92], [0.0, 16.27, 12.19], [2.01, 15.11, 15.32], [0.0, 16.27, 16.59], [0.0, 16.27, 19.38], [2.01, 15.11, 20.65], [0.0, 16.27, 23.77], [2.01, 15.11, 25.05], [2.0, 15.1, 27.83], [4.02, 16.26, 29.08], [2.02, 19.76, 6.86], [0.01, 18.6, 8.12], [0.0, 18.59, 10.92], [2.01, 19.76, 12.19], [0.0, 18.59, 15.32], [2.01, 19.76, 16.59], [2.01, 19.76, 19.38], [0.0, 18.59, 20.65], [2.01, 19.76, 23.77], [4.03, 18.59, 25.04], [4.02, 18.59, 27.83], [2.01, 19.73, 29.11], [1.93, 16.28, 50.63], [3.94, 14.19, 50.74], [3.94, 14.19, 48.7], [1.93, 14.19, 48.67], [3.94, 16.28, 48.69], [1.92, 16.28, 46.59], [3.94, 14.19, 46.62], [3.94, 14.19, 44.55], [1.93, 14.19, 44.55], [3.94, 16.28, 44.55], [1.93, 16.28, 42.48], [3.94, 14.19, 42.48], [3.94, 14.19, 40.41], [1.93, 14.19, 40.41], [3.94, 16.28, 40.41], [1.93, 16.28, 38.34], [3.94, 14.19, 38.34], [3.94, 14.18, 36.28], [1.93, 14.19, 36.27], [3.94, 16.28, 36.27], [1.93, 16.28, 34.19], [3.94, 14.16, 34.21], [3.94, 14.19, 32.19], [1.93, 14.24, 32.08], [3.94, 16.28, 32.3], [1.93, 12.1, 50.63], [3.94, 10.01, 50.74], [3.94, 10.01, 48.7], [1.93, 10.01, 48.67], [3.94, 12.1, 48.69], [1.92, 12.1, 46.59], [3.94, 10.01, 46.62], [3.94, 10.01, 44.55], [1.93, 10.01, 44.55], [3.94, 12.1, 44.55], [1.93, 12.1, 42.48], [3.94, 10.01, 42.48], [3.94, 10.01, 40.41], [1.93, 10.01, 40.41], [3.94, 12.1, 40.41], [1.93, 12.1, 38.34], [3.94, 10.01, 38.34], [3.94, 10.01, 36.27], [1.93, 10.01, 36.25], [3.94, 12.09, 36.27], [1.93, 12.08, 34.15], [3.94, 10.01, 34.18], [3.94, 9.99, 32.14], [1.93, 10.0, 32.05], [3.94, 12.11, 32.15], [1.93, 7.91, 50.63], [3.94, 5.82, 50.74], [3.94, 5.82, 48.7], [1.93, 5.82, 48.67], [3.94, 7.91, 48.69], [1.92, 7.91, 46.59], [3.94, 5.83, 46.62], [3.94, 5.83, 44.55], [1.93, 5.83, 44.55], [3.94, 7.92, 44.55], [1.93, 7.92, 42.48], [3.94, 5.83, 42.48], [3.94, 5.83, 40.41], [1.93, 5.83, 40.41], [3.94, 7.92, 40.41], [1.93, 7.92, 38.34], [3.94, 5.83, 38.34], [3.94, 5.82, 36.29], [1.93, 5.83, 36.29], [3.94, 7.92, 36.28], [1.93, 7.92, 34.17], [3.94, 5.82, 34.24], [3.94, 5.82, 32.22], [1.92, 5.82, 32.25], [3.94, 7.89, 32.18], [1.93, 3.73, 50.63], [3.94, 1.64, 50.74], [3.94, 1.64, 48.7], [1.93, 1.64, 48.67], [3.94, 3.73, 48.69], [1.92, 3.73, 46.59], [3.94, 1.64, 46.62], [3.94, 1.64, 44.55], [1.93, 1.64, 44.55], [3.94, 3.73, 44.55], [1.93, 3.73, 42.48], [3.94, 1.64, 42.48], [3.94, 1.64, 40.41], [1.93, 1.64, 40.41], [3.94, 3.73, 40.41], [1.93, 3.73, 38.34], [3.94, 1.64, 38.34], [3.94, 1.64, 36.27], [1.93, 1.63, 36.25], [3.94, 3.73, 36.28], [1.92, 3.73, 34.17], [3.94, 1.64, 34.18], [3.94, 1.65, 32.14], [1.93, 1.63, 32.04], [3.94, 3.75, 32.18], [1.93, 20.47, 50.63], [3.94, 18.37, 50.74], [3.94, 18.37, 48.7], [1.93, 18.37, 48.67], [3.94, 20.47, 48.69], [1.92, 20.47, 46.59], [3.94, 18.38, 46.62], [3.94, 18.38, 44.55], [1.93, 18.38, 44.55], [3.94, 20.47, 44.55], [1.93, 20.47, 42.48], [3.94, 18.38, 42.48], [3.94, 18.38, 40.41], [1.93, 18.38, 40.41], [3.94, 20.47, 40.41], [1.93, 20.47, 38.34], [3.94, 18.38, 38.34], [3.94, 18.38, 36.28], [1.93, 18.38, 36.27], [3.94, 20.47, 36.27], [1.93, 20.48, 34.15], [3.94, 18.41, 34.22], [3.94, 18.37, 32.2], [1.93, 18.32, 32.08], [3.94, 20.46, 32.16]], "relaxed_positions_A": [[0.01, 2.33, 6.86], [2.02, 1.17, 8.12], [2.01, 1.16, 10.92], [0.0, 2.32, 12.19], [2.01, 1.16, 15.32], [0.0, 2.32, 16.59], [0.0, 2.32, 19.38], [2.01, 1.16, 20.65], [0.0, 2.32, 23.77], [2.01, 1.16, 25.04], [2.0, 1.09, 27.83], [4.02, 2.27, 29.09], [2.02, 5.82, 6.86], [0.01, 4.66, 8.12], [0.0, 4.65, 10.92], [2.01, 5.81, 12.19], [0.0, 4.65, 15.32], [2.01, 5.81, 16.59], [2.01, 5.81, 19.38], [0.0, 4.65, 20.65], [2.01, 5.81, 23.77], [0.0, 4.64, 25.03], [4.03, 4.62, 27.83], [2.02, 5.8, 29.08], [0.01, 9.3, 6.86], [2.02, 8.14, 8.12], [2.01, 8.13, 10.92], [0.0, 9.3, 12.19], [2.01, 8.13, 15.32], [0.0, 9.3, 16.59], [0.0, 9.3, 19.38], [2.01, 8.13, 20.65], [0.0, 9.3, 23.77], [2.01, 8.15, 25.05], [2.01, 8.15, 27.86], [4.02, 9.36, 29.1], [2.02, 12.79, 6.86], [0.01, 11.63, 8.12], [0.0, 11.62, 10.92], [2.01, 12.78, 12.19], [0.0, 11.62, 15.32], [2.01, 12.78, 16.59], [2.01, 12.78, 19.38], [0.0, 11.62, 20.65], [2.01, 12.78, 23.77], [4.03, 11.63, 25.04], [4.02, 11.68, 27.82], [2.01, 12.79, 29.11], [0.01, 16.28, 6.86], [2.02, 15.11, 8.12], [2.01, 15.11, 10.92], [0.0, 16.27, 12.19], [2.01, 15.11, 15.32], [0.0, 16.27, 16.59], [0.0, 16.27, 19.38], [2.01, 15.11, 20.65], [0.0, 16.27, 23.77], [2.01, 15.11, 25.04], [2.01, 15.1, 27.82], [4.02, 16.26, 29.07], [2.02, 19.76, 6.86], [0.01, 18.6, 8.12], [0.0, 18.59, 10.92], [2.01, 19.76, 12.19], [0.0, 18.59, 15.32], [2.01, 19.76, 16.59], [2.01, 19.76, 19.38], [0.0, 18.59, 20.65], [2.01, 19.76, 23.77], [4.03, 18.59, 25.04], [4.02, 18.6, 27.82], [2.01, 19.73, 29.12], [1.93, 16.28, 50.62], [3.94, 14.19, 50.73], [3.94, 14.19, 48.69], [1.93, 14.19, 48.65], [3.94, 16.28, 48.68], [1.93, 16.28, 46.58], [3.94, 14.19, 46.61], [3.94, 14.19, 44.54], [1.93, 14.19, 44.54], [3.94, 16.28, 44.54], [1.93, 16.28, 42.47], [3.94, 14.19, 42.47], [3.94, 14.19, 40.4], [1.93, 14.19, 40.4], [3.94, 16.28, 40.4], [1.93, 16.28, 38.33], [3.94, 14.19, 38.33], [3.94, 14.18, 36.27], [1.93, 14.19, 36.26], [3.94, 16.28, 36.26], [1.93, 16.28, 34.18], [3.94, 14.16, 34.21], [3.94, 14.19, 32.19], [1.93, 14.23, 32.08], [3.94, 16.28, 32.29], [1.93, 12.1, 50.62], [3.94, 10.0, 50.73], [3.94, 10.0, 48.69], [1.93, 10.0, 48.65], [3.94, 12.1, 48.68], [1.93, 12.1, 46.58], [3.94, 10.01, 46.61], [3.94, 10.01, 44.54], [1.93, 10.01, 44.54], [3.94, 12.1, 44.54], [1.93, 12.1, 42.47], [3.94, 10.01, 42.47], [3.94, 10.01, 40.4], [1.93, 10.01, 40.4], [3.94, 12.1, 40.4], [1.93, 12.1, 38.33], [3.94, 10.01, 38.33], [3.94, 10.01, 36.26], [1.93, 10.01, 36.24], [3.94, 12.09, 36.26], [1.93, 12.08, 34.14], [3.94, 10.01, 34.17], [3.94, 9.99, 32.13], [1.93, 10.01, 32.05], [3.94, 12.11, 32.15], [1.93, 7.91, 50.62], [3.94, 5.82, 50.73], [3.94, 5.82, 48.69], [1.93, 5.82, 48.65], [3.94, 7.91, 48.68], [1.93, 7.91, 46.58], [3.94, 5.82, 46.61], [3.94, 5.82, 44.54], [1.93, 5.82, 44.54], [3.94, 7.91, 44.54], [1.93, 7.91, 42.47], [3.94, 5.82, 42.47], [3.94, 5.82, 40.4], [1.93, 5.82, 40.4], [3.94, 7.91, 40.4], [1.93, 7.91, 38.33], [3.94, 5.82, 38.33], [3.94, 5.82, 36.28], [1.93, 5.82, 36.28], [3.94, 7.92, 36.27], [1.93, 7.92, 34.16], [3.94, 5.82, 34.23], [3.94, 5.82, 32.22], [1.92, 5.82, 32.23], [3.94, 7.89, 32.18], [1.93, 3.73, 50.62], [3.94, 1.64, 50.73], [3.94, 1.64, 48.69], [1.93, 1.64, 48.65], [3.94, 3.73, 48.68], [1.93, 3.73, 46.58], [3.94, 1.64, 46.61], [3.94, 1.64, 44.54], [1.93, 1.64, 44.54], [3.94, 3.73, 44.54], [1.93, 3.73, 42.47], [3.94, 1.64, 42.47], [3.94, 1.64, 40.4], [1.93, 1.64, 40.4], [3.94, 3.73, 40.4], [1.93, 3.73, 38.33], [3.94, 1.64, 38.33], [3.94, 1.64, 36.26], [1.93, 1.63, 36.24], [3.94, 3.72, 36.27], [1.93, 3.72, 34.16], [3.94, 1.64, 34.17], [3.94, 1.65, 32.13], [1.93, 1.64, 32.05], [3.94, 3.75, 32.18], [1.93, 20.46, 50.62], [3.94, 18.37, 50.73], [3.94, 18.37, 48.69], [1.93, 18.37, 48.65], [3.94, 20.46, 48.68], [1.93, 20.46, 46.58], [3.94, 18.37, 46.61], [3.94, 18.37, 44.54], [1.93, 18.37, 44.54], [3.94, 20.47, 44.54], [1.93, 20.47, 42.47], [3.94, 18.37, 42.47], [3.94, 18.37, 40.4], [1.93, 18.37, 40.4], [3.94, 20.47, 40.4], [1.93, 20.47, 38.33], [3.94, 18.37, 38.33], [3.94, 18.38, 36.27], [1.93, 18.38, 36.26], [3.94, 20.47, 36.26], [1.93, 20.48, 34.14], [3.94, 18.41, 34.21], [3.94, 18.37, 32.19], [1.93, 18.33, 32.08], [3.94, 20.45, 32.15]], "largest_force_eV_per_A": 0.038}, "run_times": ["structure search with the learned potential PET-MAD and D3 (197 atoms): 445 s on 16 vCPUs (AMD EPYC).", "r²SCAN+rVV10 potentials and edges of a bulk crystal in our DFT code, 2 runs (5 to 8 atoms): 8 s each on 16 vCPUs (AMD EPYC, Intel Xeon).", "HSE06 band edges of a bulk crystal in our DFT code, 2 runs (5 to 8 atoms): 6 to 14 s each on 16 vCPUs (AMD EPYC, Intel Xeon).", "r²SCAN+rVV10 relaxation of a slab in our DFT code, 5 runs (72 to 197 atoms): 70 to 1,696 s each on 16 vCPUs (AMD EPYC, Intel Xeon).", "r²SCAN+rVV10 single point of a slab in our DFT code, 2 runs (197 atoms): 236 to 713 s each on 60 vCPUs (AMD EPYC, Intel Xeon).", "r²SCAN+rVV10 single point of a slab in our DFT code, 3 runs (72 to 125 atoms): 100 to 213 s each on 16 vCPUs (AMD EPYC, Intel Xeon)."]}